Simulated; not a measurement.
{"series": "Selective deposition: WCl₅ [tungsten pentachloride] on a layer of BuSH [butanethiol] on each surface", "what_changes": "the surface", "about": "These values are gathered from the members' own records, and the series may have further members that aren't given here. A pair of members is compared in the methods that have both. The methods disagree on it if two put it in opposite orders, each by more than any stated margin, and it's otherwise too close to tell if one is within that margin. Signs are counted likewise. A percentage is null where the mean size is within the margin. Agreement between methods doesn't show that they're right.", "quantities": [{"quantity": "the whole precursor's adsorption energy on the full layer, in eV", "methods_and_checks": ["Plane-wave PAW DFT on slabs in the DFT code. Learned potentials proposed the structures, r²SCAN+rVV10 converged them, and any other method is a single point on those. Energies have no zero-point terms. Each member has the fastest of its searched reactions, by transition-state theory at 250 °C and 10 Pa, so the sort can change along the series. A product can fall back until its by-product leaves, or until a further step uses it up, which is assumed to take a second. An H atom that splits off an arriving molecule on a metal is assumed not to return. The layer is one packing in a small periodic cell, on an ideal slab, and a missing molecule repeats in every cell. A real layer has a range of gaps, and boundaries and dirt, and can spread aside to make room. A co-reactant can also change it, as by hydrolysing a silane's remaining ligands. So these numbers don't say whether a real film grows. No barrier in a layer has been checked against a measurement. Forty cases on layers were searched again, from another seed and with twice the effort. In r²SCAN+rVV10, 76 bound states moved by 0.06 eV on average (5% of the binding), and three were lower by 0.2 to 0.9 eV. 126 reactions' tops moved by 0.15 eV (13% of their mean distance from the gas's level): 12 were lower by 0.2 to 1.3 eV, and 14 higher by 0.2 to 1.0. So the fastest rate at 250 °C moved over a hundredfold on 17 of 75 faces. Both searches share their potentials and their rules for sites, and can miss the same path. These are calculated steps on ideal slabs, and no forecast of whether or where a film grows, even where the methods agree. A rule that we built on such steps called 22 of 50 published cases of selective deposition rightly (44%), where always saying “no selectivity” gets 25."], "members": [{"member": "bare TiN(100)", "r²SCAN+rVV10": -0.66, "rev-vdW-DF2": -0.56, "optB88-vdW": -0.74}]}, {"quantity": "the energy of the fastest reaction's top on the full layer, from the reactants, in eV"}, {"quantity": "the energy of the fastest reaction's top on the layer with one molecule missing, from the reactants, in eV"}]}